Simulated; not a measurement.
{"reaction": "NbCl5 + CH3CH2OH → Nb(CH3CH2O)Cl4 + HCl", "what": "Protolysis in the gas: the CH3CH2O of CH3CH2OH takes the place of Cl on Nb, and that leaves with its H.", "about": "One reaction of two uncharged molecules in the gas. The first is a precursor for atomic layer or chemical vapour deposition, a fragment of one or the product of its earlier exchanges, and the other a co-reactant, etchant, by-product or radical that it may meet. Such reactions run where doses overlap, and are only analogues of those on a surface. The reaction was listed by rule, so the same pair may react faster in another way, and its molecules may never have been made. Each is taken as a monomer, though some, such as BH3 and many of Al's, dimerise. Formulas show which atoms are joined, and no multiple bonds.", "method": {"program": "PySCF 2.15.1, in Gaussian basis sets with density fitting. Elements beyond Kr have scalar-relativistic core potentials, and lighter ones no relativity.", "search": "The learned potential OrbMol-v2 searched each molecule's shapes, conformers and spins. It sought the path from random guesses with the bonds half made, and by drawing the free molecules together, and followed each saddle down on both sides. Isomers of one complex are taken to interconvert freely.", "structures": "The lowest few forms of each molecule and the lowest path's saddles were relaxed in ωB97X-D3(BJ), in def2-TZVP with def2-SVP on C and H. So were that path's intermediates, and the reactants' complex and the deepest one where the potential binds them by over 34 kJ/mol, in one whole spin. That functional also gave the harmonic vibrations (by finite differences), the dipoles, the Mayer bond orders and the Hirshfeld charges, whose free atoms are spherical, spin-restricted Hartree–Fock ones.", "energies": "Single points on those structures in def2-TZVPD, with no counterpoise correction. ωB97M-V is the main method, and each molecule has the spin that is lowest in it. Open shells are unrestricted, and so is a singlet saddle, pair's complex or molecule with a partly filled d shell, where ωB97X-D3(BJ) finds that lower. Those states were tested for stability only in that functional, from which the others start. The d⁰ molecules of Cr, Ru and Os were tested too, unless a doubt says otherwise, but are taken as open shells only where all four functionals prefer that by 8 kJ/mol or more, since exact exchange favours it. Other singlet molecules are restricted and untested. r²SCAN has no exact exchange, and usually puts barriers too low. Spin–orbit coupling is left out, but for the levels of free O, OH and halogen atoms, which are from separate first-order PBE0 runs in our DFT code.", "CCSD(T)": "On restricted Hartree–Fock orbitals with a frozen core, in def2-TZVPP, plus MP2's change on going to def2-QZVPP. It isn't extrapolated to a complete basis. Transition metals' outer s and p shells, and the d shells of Ga to Br and In to I, are correlated in these valence bases with no counterpoise correction, which overbinds their saddles and complexes (by up to 26 kJ/mol, or 39%, in a few tests in MP2).", "thermal_terms": "Ideal gases at 1 bar, of rigid rotors with unscaled harmonic vibrations, each in one conformer. The entropy of modes under about 100 cm⁻¹ is damped by Grimme's formula. All the methods share these terms.", "rates": "Transition-state theory from the free reactants over each saddle, with Eckart's tunnelling. That is in series with their meeting, as hard spheres 5 Å across, and with the products' parting, by detailed balance with such a meeting (or for a single product, with its falling apart at kT/h). They're forward rates, in the limit of high pressure, with any complex in a steady state. An error of 10 kJ/mol changes one eightfold at 300 °C. The shared entropies' error can be tenfold too, and isn't in the spread."}, "known_errors": ["Against measurements on small molecules, ωB97M-V missed three of our five marks. Its reaction enthalpies are off by 7 kJ/mol on average (8%) in 27 cases with no transition metal, which passed, and by 20 (24%) in 14 with one, which missed. Its 16 rates of abstraction are off threefold on average, which passed. Its 12 other rates are off twentyfold, and their changes between like cases by 106%, which missed. The worst are its only two of transition metals: Ti(NMe2)4 with NH3 is ten million times too slow, for no known reason, and Fe(CO)4 with H2, which changes spin, 20,000 times too fast. Its 20 activation energies are off by 7 kJ/mol (42%), which missed. In that order CCSD(T), which lacks that Ti case, is off by 6%, 16%, elevenfold, eightfold and 21%. Four more cases have no calculated rate. Nearly all the rates are of silanes and germanes, and none is of Mo, W, Ru, Rh or Ir, nor of an exchange between centres, a silylation, an addition to an oxo or a transfer of O.", "In 47 random cases with a rate, most of them small, a separate search from other random starts gave one over ten times higher in 1 (2%), by 300,000 times, and over ten times lower in 2.", "DFT refines only the potential's lowest saddle for a stage, unless that fails. "], "molecules": {"NbCl5": {"spin": "singlet", "reacting_bonds": ["Nb–Cl 2.30 Å, order 1.13"], "charges_e": ["Nb +0.74"], "dipole_D": 0.02, "symmetry_number": 6}, "CH3CH2OH": {"spin": "singlet", "reacting_bonds": ["H–O 0.96 Å, order 0.98"], "dipole_D": 1.66, "symmetry_number": 1}, "Nb(CH3CH2O)Cl4": {"spin": "singlet", "reacting_bonds": ["Nb–O 1.83 Å, order 1.16"], "charges_e": ["Nb +0.78"], "dipole_D": 4.66, "symmetry_number": 1}, "HCl": {"spin": "singlet", "reacting_bonds": ["H–Cl 1.28 Å, order 0.99"], "dipole_D": 1.26, "symmetry_number": 1}}, "reaction_enthalpy_at_298_K_kJ_mol": {"ωB97M-V": -46.1, "PW6B95-D3(BJ)": -38.4, "PBE0-D3(BJ)": -37.6, "r²SCAN-D4": -40.9, "CCSD(T)": -48.3, "range": "10.7 kJ/mol, 25% of their mean size", "signs": "agree"}, "of_which_zero_point_kJ_mol": -9.7, "reaction_entropy_at_298_K_J_mol_K": -7.7, "ωB97M-V_reaction_free_energy_at_1_bar_kJ_mol": {"100 °C": -42.6, "200 °C": -41.0, "300 °C": -39.4, "400 °C": -37.8}, "paths": [{"whole_spin": "singlet", "tries": 176, "path": "The lowest found. A lower one may exist.", "stages": [{"saddle_between": "the reactants' complex and the products' complex, by descents on the potential, whose saddle is like this one", "imaginary_mode_cm-1": "793i", "enthalpy_over_the_free_reactants_at_298_K_kJ_mol": {"ωB97M-V": -11.6, "PW6B95-D3(BJ)": -7.1, "PBE0-D3(BJ)": -11.8, "r²SCAN-D4": -20.4, "CCSD(T)": -11.6, "range": "13.3 kJ/mol, 106% of their mean size", "signs": "agree"}, "of_which_zero_point_kJ_mol": -8.8, "entropy_at_298_K_J_mol_K": -169.0, "parting": ["Nb–Cl 2.72 Å, order 0.52", "H–O 1.35 Å, order 0.26"], "forming": ["Nb–O 1.98 Å, order 0.73", "H–Cl 1.44 Å, order 0.65"], "charge_on_the_first_reactants_atoms_e": -0.04, "structure_Å": "Nb 0.00 0.00 0.00; Cl -0.40 0.56 -2.16; Cl 2.15 -0.65 -0.01; Cl -2.60 0.67 0.41; Cl 0.49 2.21 0.50; Cl -0.84 -2.12 -0.31; C 1.32 0.14 3.45; H 1.58 0.55 4.44; H 1.48 -0.95 3.47; H 2.00 0.59 2.71; C -0.12 0.47 3.13; H -0.80 0.08 3.91; H -0.28 1.55 3.04; O -0.54 -0.15 1.90; H -1.78 0.21 1.50"}], "lowest_complexes_found": [{"what": "the reactants' complex", "enthalpy_over_the_free_reactants_at_298_K_kJ_mol": {"ωB97M-V": -84.7, "PW6B95-D3(BJ)": -79.2, "PBE0-D3(BJ)": -77.3, "r²SCAN-D4": -79.9, "range": "7.4 kJ/mol, 9% of their mean size", "signs": "agree"}, "entropy_at_298_K_J_mol_K": -148.5, "parting": ["Nb–Cl 2.34 Å, order 1.05", "H–O 0.97 Å, order 0.93"], "forming": ["Nb–O 2.28 Å, order 0.31", "H–Cl 2.52 Å, order 0.00"], "charge_on_the_first_reactants_atoms_e": -0.2}]}], "rates": {"°C": [100, 200, 300, 400], "log10_rate_constant_cm3_per_molecule_and_s": {"ωB97M-V": [-13.7, -13.9, -13.9, -14.0], "PW6B95-D3(BJ)": [-14.3, -14.4, -14.4, -14.3], "PBE0-D3(BJ)": [-13.6, -13.8, -13.9, -14.0], "r²SCAN-D4": [-12.4, -12.9, -13.1, -13.3], "CCSD(T)": [-13.7, -13.9, -13.9, -14.0], "range": [1.9, 1.5, 1.3, 1.0]}, "ωB97M-V_log10_chance_per_collision": [-4.2, -4.5, -4.6, -4.7], "ωB97M-V_limited_at_300_°C_by": "a saddle", "ωB97M-V_tunnelling_factor_at_the_highest_saddle": [1.0, 1.0, 1.0, 1.0]}, "doubts": ["Some of these results are doubtful; see the notes after them."], "notes_on_the_results": {"doubts": ["Its highest saddle lies below the free reactants in electronic energy, where transition-state theory overstates the rate. No barrier was sought on the way into the complex before it."]}, "run_times": ["search over shapes, conformers and spins, with the learned potential OrbMol-v2, 4 runs (2 to 13 atoms): 10 to 39 s each on 4 vCPUs (AMD EPYC, Intel Xeon).", "ωB97X-D3(BJ) relaxations and vibrations, and single points in four functionals, in PySCF, 2 runs (6 to 13 atoms): 462 to 2,594 s each on 8 vCPUs (AMD EPYC, Intel Xeon).", "ωB97X-D3(BJ) relaxations and vibrations, and single points in four functionals, in PySCF, 2 runs (2 to 9 atoms): 8 to 112 s each on 4 vCPUs (AMD EPYC, Intel Xeon).", "search for a reaction's path, with the learned potential OrbMol-v2, 2 runs (15 atoms): 333 to 357 s each on 16 vCPUs (AMD EPYC).", "ωB97X-D3(BJ) saddle search and vibrations, and single points in four functionals, in PySCF (15 atoms): 1,180 s on 16 vCPUs (AMD EPYC).", "ωB97X-D3(BJ) relaxation of a complex, its vibrations, and single points in four functionals, in PySCF (15 atoms): 1,470 s on 16 vCPUs (AMD EPYC).", "CCSD(T) in a triple-zeta basis, and MP2 in that and a quadruple-zeta one, in PySCF, 2 runs (13 to 15 atoms): 3,096 to 8,717 s each on 32 vCPUs (AMD EPYC, Intel Xeon).", "CCSD(T) in a triple-zeta basis, and MP2 in that and a quadruple-zeta one, in PySCF (6 atoms): 583 s on 16 vCPUs (AMD EPYC).", "CCSD(T) in a triple-zeta basis, and MP2 in that and a quadruple-zeta one, in PySCF, 2 runs (2 to 9 atoms): 4 to 73 s each on 4 vCPUs (AMD EPYC, Intel Xeon)."]}